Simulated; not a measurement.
{"series": "Adsorption of C2H2 on α-Al₂O₃(0001)", "what_changes": "how the surface is ended", "about": "These values are gathered from the members' own records, and the series may have further members that aren't given here. A pair of members is compared in the methods that have both. The methods disagree on it if two put it in opposite orders, each by more than any stated margin, and it's otherwise too close to tell if one is within that margin. Signs are counted likewise. A percentage is null where the mean size is within the margin. Agreement between methods doesn't show that they're right.", "quantities": [{"quantity": "adsorption energy, in eV", "methods_and_checks": ["Plane-wave PAW DFT, with one adsorbate in a periodic slab's cell. A learned potential proposed the poses, r²SCAN+rVV10 relaxed the best, and the other functionals took its lowest structure, which they relaxed again on metals and left as it was elsewhere, so another form may be lower in them. Each value is for the lowest structure found in which the adsorbate stays whole, counted from the clean slab and the free adsorbate, and is negative for binding. A member that reacted in every start, or in effect in its lowest structure, is missing. Reactions weren't searched for and no barrier was calculated, so a member with no remark on a lower product may be only metastable too. Members can also differ in their cell, as each one's coverage shows, and unlike surfaces in their slab's thickness and in how fully they're ended."], "members": [{"member": "bare α-Al₂O₃(0001)", "note": "0.7 per nm²; C bonded to the surface's Al at 1.92 Å", "r²SCAN+rVV10": -1.08, "rev-vdW-DF2": -0.97, "RPBE-D3": -0.9, "HSE06-D3": -1.19, "ωB97M-V": -0.96}, {"member": "fluorinated α-Al₂O₃(0001), with 15.3 bridging F per nm²", "note": "0.7 per nm²; no bond to the surface; its class is unchecked against measurements", "r²SCAN+rVV10": -0.15, "rev-vdW-DF2": -0.13, "RPBE-D3": -0.15, "HSE06-D3": -0.18, "ωB97M-V": -0.16}, {"member": "hydroxylated α-Al₂O₃(0001), with 15.3 bridging OH per nm²", "note": "0.7 per nm²; no bond to the surface; its class is unchecked against measurements", "r²SCAN+rVV10": -0.35, "rev-vdW-DF2": -0.32, "RPBE-D3": -0.37, "HSE06-D3": -0.38, "ωB97M-V": -0.35}], "agreement": {"margin": 0.05, "all methods": {"on_each_member's_sign": {"agree": 3, "disagree": 0}, "on_each_pair's_order": {"agree": 3, "disagree": 0}}, "rev-vdW-DF2 against r²SCAN+rVV10": {"on_each_member's_sign": {"agree": 3, "disagree": 0}, "on_each_pair's_order": {"agree": 3, "disagree": 0}, "mean_difference": 0.0533, "mean_absolute_difference_as_percent_of_the_mean_size": 10.1, "mean_absolute_difference_in_changes_between_members_as_percent_of_their_mean_size": 9.7}, "RPBE-D3 against r²SCAN+rVV10": {"on_each_member's_sign": {"agree": 3, "disagree": 0}, "on_each_pair's_order": {"agree": 3, "disagree": 0}, "mean_difference": 0.0533, "mean_absolute_difference_as_percent_of_the_mean_size": 12.7, "mean_absolute_difference_in_changes_between_members_as_percent_of_their_mean_size": 21.5}, "HSE06-D3 against r²SCAN+rVV10": {"on_each_member's_sign": {"agree": 3, "disagree": 0}, "on_each_pair's_order": {"agree": 3, "disagree": 0}, "mean_difference": -0.0567, "mean_absolute_difference_as_percent_of_the_mean_size": 10.8, "mean_absolute_difference_in_changes_between_members_as_percent_of_their_mean_size": 8.6}, "ωB97M-V against r²SCAN+rVV10": {"on_each_member's_sign": {"agree": 3, "disagree": 0}, "on_each_pair's_order": {"agree": 3, "disagree": 0}, "mean_difference": 0.0367, "mean_absolute_difference_as_percent_of_the_mean_size": 8.2, "mean_absolute_difference_in_changes_between_members_as_percent_of_their_mean_size": 14.0}}}]}